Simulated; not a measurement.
{"material": "P31c Si₃N₄(10-10) on I4₁/amd TiO₂(112)", "family": "junctions of semiconductors and insulators", "design": {"substrate": "TiO2 I4_1/amd", "film": "Si3N4 P31c", "fit": 1}, "method": "One abrupt interface between two stoichiometric slabs in vacuum, at 0 K, with the film strained to the substrate. Indices are on the axes of each space group's standard setting. Each crystal was relaxed beforehand in r²SCAN+rVV10 in VASP. The learned potential PET-MAD ranked its faces and endings, and with D3 chose the arrangement, and but for magnetic metals and some other magnets set the film's thinning and inner displacements and each slab's far face, which DFT holds as they are. r²SCAN+rVV10 in our DFT code (PAW, 480 eV, dipole correction) relaxed up to 6 Å on each side of the interface, and the same atoms of each slab alone, for up to three pairs of endings. The values are those of the pair with the highest work of separation less the cost of its two cuts, which is the potential's less what the bare slabs gain in DFT. Band edges are those of the unstrained bulk crystals in HSE06, plus any spin–orbit shift from r²SCAN in VASP, lined up by the atoms' potentials in each slab's middle, and followed to the interface along any field there.", "check_against_measurements": {"summary": "The valence offsets were compared with published measurements on 103 pairs, whatever face was measured, and the conduction offsets on 40, many of them derived from measured gaps. They were 0.91 and 0.93 eV off (root mean square). Half of the valence offsets were within 0.38 eV, but 19 missed by over 1 eV, and the worst by 3.9 eV. Sorted afterwards, those with a face that is said to be made neutral by a partly filled plane, or with a warning of a field, did no better than predicting no change, and those with a gap of over 6 eV were about 1.2 eV off. The work and the dipole are unchecked. About a fifth of the library was added after this comparison: most of its magnets, ordered alloys and semimetals, every crystal of over 24 atoms, and those with Pr, Nd or a noble gas.", "properties": {"valence offset": {"bar": "missed, with a mean error in a change of 0.92 eV, against a bar of 0.35 and 1.76 for predicting no change", "least_change_taken_as_resolved": "0.95 eV"}, "conduction offset": {"bar": "missed, with a mean error in a change of 0.70 eV, against a bar of 0.35 and 1.42 for predicting no change", "least_change_taken_as_resolved": "0.95 eV"}}}, "known_limit": "Our DFT code often warns that a k-mesh, which is shifted off Γ, lacks the crystal's symmetry. For 107 bulk crystals with that warning, the HSE06 gaps were within 0.1 eV of VASP's. Its effect on the slabs is untested.", "warnings": ["Only those faces of Si₃N₄ that have small cells were tried, so it may have one of lower energy.", "Nothing tests how far the two crystals would react in time, or whether this interface could be grown. Other faces, endings or oxygen contents can give very different values."], "caution": "Some of these results are doubtful; see the notes after them.", "substrate": {"formula": "TiO2", "space_group": "I4_1/amd", "lattice_lengths_A": [3.785, 3.785, 9.516], "face": "(112)", "cells_in_the_ending": 1, "outer_planes_before_relaxing": "O₂, Ti₂ at 1.0 Å, O₂ at 1.9 Å, O₂ at 2.3 Å", "on_the_relaxed_bare_face": "each element's outermost atom lies at a depth of 0.0 Å for O and 1.0 Å for Ti", "hse06_gap_eV": 3.59, "r2scan_rvv10_gap_without_spin_orbit_coupling_eV": 2.48, "spin_orbit_coupling_included": false, "bare_ionisation_energy_eV": 8.76, "bare_electron_affinity_eV": 5.17}, "film": {"formula": "Si3N4", "space_group": "P31c", "lattice_lengths_A": [7.744, 7.744, 5.614], "face": "(10-10)", "cells_in_the_ending": 1, "outer_planes_before_relaxing": "N₂, Si₂N at 0.5 Å, Si at 1.1 Å, Si at 1.7 Å (the cut goes through a plane of N₄, and leaves it partly filled, with N₂)", "on_the_relaxed_bare_face": "each element's outermost atom lies at a depth of 0.0 Å for N and 0.8 Å for Si", "note": "The lattice lengths are the unstrained crystal's, and the bare levels the strained film's.", "hse06_gap_eV": 6.14, "r2scan_rvv10_gap_without_spin_orbit_coupling_eV": 5.31, "spin_orbit_coupling_included": false, "bare_ionisation_energy_eV": 8.42, "bare_electron_affinity_eV": 2.28}, "fit": "2 cells of Si₃N₄(10-10) on 3 of TiO₂(112), with [0001] along [11-1], in 87.7 Å² and 312 atoms; the film is strained by +3.7% and −2.8% in the plane and −0.3% along its normal", "values": {"valence_offset_eV": 1.78, "conduction_offset_eV": 4.33, "work_of_separation_J_per_m2": 2.23, "shortest_distance_across_A": 1.65, "interface_dipole_eV": 1.43, "alignment": "staggered (type II), with the lower conduction edge in TiO₂ and the higher valence edge in Si₃N₄"}, "standard_errors": {}, "definitions": {"valence_offset_eV": "The film's valence edge less the substrate's.", "conduction_offset_eV": "The film's conduction edge less the substrate's.", "work_of_separation_J_per_m2": "The energy to part the interface into two relaxed slabs, with the film still strained.", "shortest_distance_across_A": "The shortest distance between an atom of the substrate and one of the film.", "interface_dipole_eV": "How far joining raises the film's levels against the substrate's, from where a common vacuum level puts them."}, "search": ["the learned potential PET-MAD, with D3's dispersion, relaxed 32 placings of 2 pairs of endings, and has a work of separation of 2.15 J/m² for this one", "TiO₂ ends, before relaxing and in one cell of its face, in O₂, Ti₂ at 1.0 Å, O₂ at 1.9 Å, O₂ at 2.3 Å", "Si₃N₄ ends, before relaxing and in one cell of its face, in N₂, Si₂N at 0.5 Å, Si at 1.1 Å, Si at 1.7 Å (the cut goes through a plane of N₄, and leaves it partly filled, with N₂)"], "other_endings": ["in the same DFT with Si₃N₄ ending in Si, SiN at 0.7 Å, N₄ at 1.2 Å, Si at 1.7 Å (the cut goes through a plane of Si₂, and leaves it partly filled, with Si), which ranks 0.66 J/m² behind: valence offset +2.18 eV, conduction offset +4.73 eV, dipole +0.05 eV and work of separation 1.23 J/m², with a bare ionisation energy of 6.63 eV for Si₃N₄ and Si–O nearest across (its joined cell's furthest atom, of Ti, moved 2.43 Å; less sure, for next to no gap in the joined cell, states deep in a bare slab's gap, a rearranged joined cell and the start of a reaction or of mixing)"], "bonding": "shortest distance across 1.65 Å (Si–O, the film's atom first); contacts within 1.17 times their covalent radii and 0.7 Å of both atoms' shortest: Si–O 6.8 per nm² at 1.65–1.69 Å, N–Ti 5.7 per nm² at 1.88–1.95 Å", "structure": {"cell_A": [[0.0, 5.459, 0.0], [-16.06, 0.0, 0.0], [0.0, 0.0, 53.76]], "symbols": "O O Ti Ti O O O O Ti Ti O O O O Ti Ti O O O O Ti Ti O O O O Ti Ti O O O O Ti Ti O O O O Ti Ti O O O O Ti Ti O O O O Ti Ti O O O O Ti Ti O O O O Ti Ti O O O O Ti Ti O O O O Ti Ti O O O O Ti Ti O O O O Ti Ti O O O O Ti Ti O O O O Ti Ti O O O O Ti Ti O O O O Ti Ti O O O O Ti Ti O O O O Ti Ti O O O O Ti Ti O O O O Ti Ti O O O O Ti Ti O O N N N Si Si Si Si N N N N N Si Si Si Si N N N N N Si Si Si Si N N N N N N Si Si Si Si N N N N N Si Si Si Si N N N N N Si Si Si Si N N N N N N Si Si Si Si N N N N N Si Si Si Si N N N N N Si Si Si Si N N N N N N Si Si Si Si N N N N N Si Si Si Si N N N N N Si Si Si Si N N N N N N Si Si Si Si N N N N N Si Si Si Si N N N N N Si Si Si Si N N N N N N Si Si Si Si N N N N N Si Si Si Si N N N N N Si Si Si Si N N N", "substrate_atoms": 144, "positions_from_the_learned_potential_A": [[-6.62, 4.95, 7.46], [-5.43, 2.22, 7.46], [-6.48, 1.0, 8.45], [-5.57, 3.73, 8.45], [-5.29, 0.15, 9.44], [-6.76, 2.88, 9.44], [-9.37, 3.52, 9.7], [-8.03, 0.79, 9.7], [-9.29, 5.18, 10.72], [-8.11, 2.45, 10.73], [-8.02, 4.19, 11.69], [-9.38, 1.46, 11.69], [-6.72, 2.12, 12.08], [-5.33, 4.85, 12.08], [-6.69, 3.83, 13.04], [-5.35, 1.1, 13.04], [-5.35, 2.83, 14.01], [-6.69, 0.1, 14.01], [-9.37, 0.79, 14.4], [-8.03, 3.52, 14.4], [-9.37, 2.52, 15.37], [-8.03, 5.25, 15.37], [-8.03, 1.52, 16.35], [-9.37, 4.25, 16.35], [-6.69, 4.94, 16.73], [-5.35, 2.21, 16.73], [-6.69, 1.21, 17.71], [-5.35, 3.94, 17.71], [-5.35, 0.21, 18.68], [-6.69, 2.94, 18.68], [-9.37, 3.62, 19.07], [-8.03, 0.9, 19.07], [-9.37, 5.35, 20.04], [-8.03, 2.62, 20.04], [-8.0, 4.37, 20.98], [-9.51, 1.63, 20.87], [-6.62, 2.3, 21.37], [-5.19, 5.0, 21.44], [-6.56, 3.99, 22.25], [-5.18, 1.33, 22.54], [-5.46, 2.99, 23.48], [-6.49, 0.29, 23.3], [-9.16, 1.38, 23.3], [-7.91, 3.72, 23.56], [-9.49, 3.04, 24.35], [-8.22, 0.03, 24.2], [-7.73, 0.26, 25.85], [-9.85, 4.74, 24.69], [-1.26, 4.95, 7.46], [-0.08, 2.22, 7.46], [-1.13, 1.0, 8.45], [-0.22, 3.73, 8.45], [-15.99, 0.15, 9.44], [-1.41, 2.88, 9.44], [-4.02, 3.52, 9.7], [-2.67, 0.79, 9.7], [-3.93, 5.18, 10.72], [-2.76, 2.45, 10.73], [-2.67, 4.19, 11.69], [-4.03, 1.46, 11.69], [-1.36, 2.12, 12.08], [-16.04, 4.85, 12.08], [-1.34, 3.83, 13.04], [-0.0, 1.1, 13.04], [-0.0, 2.83, 14.01], [-1.34, 0.1, 14.01], [-4.01, 0.79, 14.4], [-2.68, 3.52, 14.4], [-4.01, 2.52, 15.37], [-2.68, 5.25, 15.37], [-2.68, 1.52, 16.35], [-4.01, 4.25, 16.35], [-1.34, 4.94, 16.73], [-0.0, 2.21, 16.73], [-1.34, 1.21, 17.71], [0.0, 3.94, 17.71], [-0.0, 0.21, 18.68], [-1.34, 2.94, 18.68], [-4.01, 3.62, 19.07], [-2.68, 0.9, 19.07], [-4.01, 5.35, 20.04], [-2.68, 2.62, 20.04], [-2.59, 4.39, 20.91], [-3.97, 1.63, 21.05], [-1.3, 2.35, 21.46], [-16.06, 5.08, 21.47], [-1.48, 4.1, 22.37], [-15.99, 1.32, 22.46], [-0.38, 3.01, 23.58], [-1.16, 0.24, 23.5], [-3.72, 1.3, 23.83], [-3.03, 4.09, 23.52], [-4.16, 3.22, 24.85], [-2.62, 0.11, 24.76], [-2.16, 3.63, 25.77], [-4.39, 4.82, 26.01], [-11.97, 4.95, 7.46], [-10.78, 2.22, 7.46], [-11.83, 1.0, 8.45], [-10.92, 3.73, 8.45], [-10.64, 0.15, 9.44], [-12.11, 2.88, 9.44], [-14.73, 3.52, 9.7], [-13.38, 0.79, 9.7], [-14.64, 5.18, 10.72], [-13.47, 2.45, 10.73], [-13.37, 4.19, 11.69], [-14.73, 1.46, 11.69], [-12.07, 2.12, 12.08], [-10.68, 4.85, 12.08], [-12.04, 3.83, 13.04], [-10.71, 1.1, 13.04], [-10.71, 2.83, 14.01], [-12.04, 0.1, 14.01], [-14.72, 0.79, 14.4], [-13.38, 3.52, 14.4], [-14.72, 2.52, 15.37], [-13.38, 5.25, 15.37], [-13.38, 1.52, 16.35], [-14.72, 4.25, 16.35], [-12.04, 4.94, 16.73], [-10.71, 2.21, 16.73], [-12.04, 1.21, 17.71], [-10.71, 3.94, 17.71], [-10.71, 0.21, 18.68], [-12.04, 2.94, 18.68], [-14.72, 3.62, 19.07], [-13.38, 0.9, 19.07], [-14.72, 5.35, 20.04], [-13.38, 2.62, 20.04], [-13.46, 4.33, 21.11], [-14.7, 1.61, 21.05], [-12.05, 2.33, 21.36], [-10.75, 4.98, 21.49], [-12.15, 4.08, 22.43], [-10.77, 1.3, 22.31], [-11.14, 2.84, 23.47], [-12.04, 0.27, 23.49], [-14.6, 1.37, 23.84], [-13.55, 3.88, 23.97], [-15.06, 2.96, 24.72], [-13.14, 5.33, 25.0], [-12.47, 1.89, 26.28], [-15.04, 4.97, 25.79], [-8.2, 0.04, 46.11], [-5.7, 3.97, 46.3], [-11.02, 5.01, 45.98], [-12.24, 4.06, 45.61], [-6.79, 4.93, 45.6], [-9.57, 5.21, 45.23], [-8.62, 2.4, 44.07], [-9.48, 3.8, 44.02], [-9.58, 1.04, 44.0], [-12.27, 3.24, 44.04], [-6.49, 4.97, 43.85], [-7.03, 2.24, 43.56], [-5.8, 3.48, 43.33], [-10.9, 3.51, 43.0], [-6.88, 0.69, 42.7], [-9.92, 0.74, 42.34], [-11.11, 4.98, 42.09], [-10.57, 2.27, 41.81], [-8.3, 0.45, 41.72], [-5.46, 3.7, 41.65], [-5.59, 0.96, 41.58], [-4.56, 5.1, 41.2], [-5.63, 2.37, 40.59], [-10.63, 2.39, 40.08], [-8.07, 0.78, 40.04], [-7.21, 2.28, 39.81], [-9.75, 1.0, 39.52], [-4.25, 5.12, 39.5], [-4.25, 2.39, 39.5], [-9.75, 3.73, 39.47], [-7.21, 5.01, 39.19], [-8.07, 3.51, 38.96], [-10.63, 5.12, 38.92], [-5.63, 5.1, 38.41], [-4.56, 2.38, 37.79], [-5.58, 3.71, 37.4], [-5.49, 0.99, 37.37], [-8.28, 3.16, 37.28], [-10.54, 4.98, 37.19], [-11.09, 2.26, 36.88], [-9.87, 3.47, 36.62], [-6.89, 3.48, 36.27], [-10.9, 0.75, 36.04], [-5.86, 0.74, 35.69], [-7.08, 4.99, 35.43], [-6.52, 2.25, 35.12], [-4.26, 0.44, 35.04], [-9.5, 3.72, 34.94], [-9.6, 0.98, 34.91], [-8.57, 5.11, 34.52], [-9.64, 2.37, 33.9], [-6.61, 2.39, 33.39], [-12.09, 0.78, 33.36], [-11.22, 2.28, 33.13], [-5.73, 1.0, 32.84], [-8.27, 5.12, 32.81], [-8.27, 2.39, 32.82], [-5.73, 3.73, 32.79], [-11.22, 5.01, 32.5], [-12.09, 3.51, 32.27], [-6.61, 5.12, 32.23], [-9.65, 5.14, 31.72], [-8.54, 2.41, 31.1], [-9.58, 3.73, 30.73], [-9.54, 1.05, 30.69], [-12.32, 3.14, 30.64], [-6.6, 4.97, 30.48], [-7.04, 2.26, 30.22], [-5.84, 3.49, 29.93], [-10.94, 3.55, 29.67], [-6.95, 0.77, 29.3], [-10.0, 0.91, 29.01], [-11.15, 5.08, 28.91], [-10.78, 2.39, 28.44], [-8.43, 0.83, 28.3], [-5.32, 3.63, 28.3], [-5.62, 0.86, 28.19], [-4.58, 5.03, 27.7], [-5.59, 2.3, 27.24], [-11.12, 2.8, 26.75], [-8.2, 1.57, 26.72], [-6.98, 2.66, 26.43], [-9.7, 2.23, 26.05], [-12.03, 4.43, 26.36], [-0.17, 0.04, 46.11], [-13.73, 3.97, 46.3], [-2.99, 5.01, 45.98], [-4.21, 4.06, 45.61], [-14.82, 4.93, 45.6], [-1.54, 5.21, 45.23], [-0.59, 2.4, 44.07], [-1.45, 3.8, 44.02], [-1.55, 1.04, 44.0], [-4.24, 3.24, 44.04], [-14.52, 4.97, 43.85], [-15.06, 2.24, 43.56], [-13.83, 3.48, 43.33], [-2.87, 3.51, 43.0], [-14.91, 0.69, 42.7], [-1.89, 0.74, 42.34], [-3.08, 4.98, 42.09], [-2.54, 2.27, 41.81], [-0.27, 0.45, 41.72], [-13.49, 3.7, 41.65], [-13.62, 0.96, 41.58], [-12.59, 5.1, 41.2], [-13.66, 2.37, 40.59], [-2.6, 2.39, 40.08], [-0.04, 0.78, 40.04], [-15.24, 2.28, 39.81], [-1.72, 1.0, 39.52], [-12.28, 5.12, 39.5], [-12.28, 2.39, 39.5], [-1.72, 3.73, 39.47], [-15.24, 5.01, 39.19], [-0.04, 3.51, 38.96], [-2.6, 5.12, 38.92], [-13.66, 5.1, 38.41], [-12.59, 2.38, 37.79], [-13.61, 3.71, 37.4], [-13.52, 0.99, 37.37], [-0.25, 3.16, 37.28], [-2.51, 4.98, 37.19], [-3.06, 2.26, 36.88], [-1.84, 3.47, 36.62], [-14.92, 3.48, 36.27], [-2.87, 0.75, 36.04], [-13.89, 0.74, 35.69], [-15.11, 4.99, 35.43], [-14.55, 2.25, 35.12], [-12.29, 0.44, 35.04], [-1.47, 3.72, 34.94], [-1.57, 0.98, 34.91], [-0.54, 5.11, 34.52], [-1.61, 2.37, 33.9], [-14.64, 2.39, 33.39], [-4.06, 0.78, 33.36], [-3.19, 2.28, 33.13], [-13.76, 1.0, 32.84], [-0.24, 5.12, 32.81], [-0.24, 2.39, 32.82], [-13.76, 3.73, 32.79], [-3.19, 5.01, 32.5], [-4.06, 3.51, 32.27], [-14.64, 5.12, 32.23], [-1.62, 5.08, 31.72], [-0.57, 2.35, 31.1], [-1.58, 3.69, 30.72], [-1.47, 0.94, 30.65], [-4.24, 3.19, 30.6], [-14.61, 4.88, 30.54], [-15.13, 2.15, 30.22], [-13.92, 3.37, 30.01], [-2.87, 3.5, 29.54], [-14.98, 0.62, 29.38], [-1.82, 0.71, 28.95], [-3.06, 5.0, 28.65], [-2.3, 2.29, 28.43], [-0.24, 0.29, 28.31], [-13.54, 3.56, 28.34], [-13.63, 0.79, 28.3], [-12.58, 4.95, 27.94], [-13.73, 2.19, 27.34], [-2.44, 2.35, 26.72], [-16.02, 0.6, 26.62], [-15.16, 2.11, 26.44], [-1.57, 0.97, 26.1], [-4.11, 2.09, 26.34]], "relaxed_positions_A": [[-6.62, 4.95, 7.46], [-5.43, 2.22, 7.46], [-6.48, 1.0, 8.45], [-5.57, 3.73, 8.45], [-5.29, 0.15, 9.44], [-6.76, 2.88, 9.44], [-9.37, 3.52, 9.7], [-8.03, 0.79, 9.7], [-9.29, 5.18, 10.72], [-8.11, 2.45, 10.73], [-8.02, 4.19, 11.69], [-9.38, 1.46, 11.69], [-6.72, 2.12, 12.08], [-5.33, 4.85, 12.08], [-6.69, 3.83, 13.04], [-5.35, 1.1, 13.04], [-5.35, 2.83, 14.01], [-6.69, 0.1, 14.01], [-9.37, 0.79, 14.4], [-8.03, 3.52, 14.4], [-9.37, 2.52, 15.37], [-8.03, 5.25, 15.37], [-8.03, 1.52, 16.35], [-9.37, 4.25, 16.35], [-6.69, 4.94, 16.73], [-5.35, 2.21, 16.73], [-6.69, 1.21, 17.71], [-5.35, 3.94, 17.71], [-5.35, 0.21, 18.68], [-6.69, 2.94, 18.68], [-9.37, 3.62, 19.07], [-8.03, 0.9, 19.07], [-9.37, 5.35, 20.04], [-8.03, 2.62, 20.04], [-8.06, 4.35, 21.01], [-9.5, 1.62, 20.88], [-6.69, 2.28, 21.34], [-5.3, 5.0, 21.36], [-6.64, 4.01, 22.25], [-5.3, 1.26, 22.4], [-5.47, 2.98, 23.31], [-6.63, 0.28, 23.23], [-9.19, 1.35, 23.35], [-7.9, 3.68, 23.65], [-9.47, 3.02, 24.36], [-8.25, 0.02, 24.29], [-7.67, 0.3, 25.9], [-9.87, 4.72, 24.7], [-1.26, 4.95, 7.46], [-0.08, 2.22, 7.46], [-1.13, 1.0, 8.45], [-0.22, 3.73, 8.45], [-15.99, 0.15, 9.44], [-1.41, 2.88, 9.44], [-4.02, 3.52, 9.7], [-2.67, 0.79, 9.7], [-3.93, 5.18, 10.72], [-2.76, 2.45, 10.73], [-2.67, 4.19, 11.69], [-4.03, 1.46, 11.69], [-1.36, 2.12, 12.08], [-16.04, 4.85, 12.08], [-1.34, 3.83, 13.04], [0.0, 1.1, 13.04], [0.0, 2.83, 14.01], [-1.34, 0.1, 14.01], [-4.01, 0.79, 14.4], [-2.68, 3.52, 14.4], [-4.01, 2.52, 15.37], [-2.68, 5.25, 15.37], [-2.68, 1.52, 16.35], [-4.01, 4.25, 16.35], [-1.34, 4.94, 16.73], [0.0, 2.21, 16.73], [-1.34, 1.21, 17.71], [0.0, 3.94, 17.71], [0.0, 0.21, 18.68], [-1.34, 2.94, 18.68], [-4.01, 3.62, 19.07], [-2.68, 0.9, 19.07], [-4.01, 5.35, 20.04], [-2.68, 2.62, 20.04], [-2.71, 4.36, 21.03], [-4.01, 1.62, 21.0], [-1.34, 2.35, 21.45], [-16.11, 5.08, 21.44], [-1.44, 4.16, 22.43], [-16.08, 1.33, 22.46], [-0.29, 3.08, 23.53], [-1.22, 0.27, 23.5], [-3.92, 1.08, 23.77], [-2.85, 3.86, 23.85], [-4.11, 2.71, 24.52], [-2.39, -0.17, 25.28], [-1.49, 3.96, 26.18], [-3.87, 5.3, 26.35], [-11.97, 4.95, 7.46], [-10.78, 2.22, 7.46], [-11.83, 1.0, 8.45], [-10.92, 3.73, 8.45], [-10.64, 0.15, 9.44], [-12.11, 2.88, 9.44], [-14.73, 3.52, 9.7], [-13.38, 0.79, 9.7], [-14.64, 5.18, 10.72], [-13.47, 2.45, 10.73], [-13.37, 4.19, 11.69], [-14.73, 1.46, 11.69], [-12.07, 2.12, 12.08], [-10.68, 4.85, 12.08], [-12.04, 3.83, 13.04], [-10.71, 1.1, 13.04], [-10.71, 2.83, 14.01], [-12.04, 0.1, 14.01], [-14.72, 0.79, 14.4], [-13.38, 3.52, 14.4], [-14.72, 2.52, 15.37], [-13.38, 5.25, 15.37], [-13.38, 1.52, 16.35], [-14.72, 4.25, 16.35], [-12.04, 4.94, 16.73], [-10.71, 2.21, 16.73], [-12.04, 1.21, 17.71], [-10.71, 3.94, 17.71], [-10.71, 0.21, 18.68], [-12.04, 2.94, 18.68], [-14.72, 3.62, 19.07], [-13.38, 0.9, 19.07], [-14.72, 5.35, 20.04], [-13.38, 2.62, 20.04], [-13.48, 4.33, 21.13], [-14.71, 1.61, 21.02], [-12.06, 2.34, 21.35], [-10.76, 4.98, 21.48], [-12.13, 4.1, 22.43], [-10.78, 1.31, 22.31], [-11.12, 2.86, 23.46], [-12.02, 0.29, 23.49], [-14.63, 1.36, 23.8], [-13.44, 3.87, 24.06], [-14.94, 2.92, 24.67], [-12.98, 5.31, 25.13], [-12.18, 2.01, 26.4], [-14.77, 5.17, 25.93], [-7.95, 0.22, 46.23], [-5.44, 4.14, 46.42], [-10.77, 5.19, 46.1], [-11.99, 4.23, 45.73], [-6.54, 5.1, 45.72], [-9.32, 5.38, 45.35], [-8.37, 2.57, 44.19], [-9.23, 3.98, 44.14], [-9.33, 1.22, 44.12], [-12.02, 3.42, 44.16], [-6.24, 5.14, 43.98], [-6.78, 2.42, 43.68], [-5.55, 3.66, 43.45], [-10.65, 3.68, 43.12], [-6.63, 0.87, 42.83], [-9.67, 0.91, 42.46], [-10.86, 5.16, 42.22], [-10.32, 2.44, 41.93], [-8.05, 0.63, 41.85], [-5.21, 3.87, 41.77], [-5.34, 1.13, 41.7], [-4.31, 5.27, 41.32], [-5.38, 2.55, 40.71], [-10.38, 2.56, 40.2], [-7.82, 0.96, 40.16], [-6.96, 2.46, 39.94], [-9.49, 1.18, 39.64], [-4.0, 5.29, 39.62], [-4.0, 2.56, 39.62], [-9.49, 3.91, 39.6], [-6.96, 5.19, 39.31], [-7.82, 3.69, 39.08], [-10.38, 5.29, 39.04], [-5.38, 5.28, 38.53], [-4.31, 2.56, 37.91], [-5.33, 3.88, 37.52], [-5.24, 1.17, 37.49], [-8.03, 3.34, 37.4], [-10.28, 5.15, 37.31], [-10.84, 2.44, 37.0], [-9.62, 3.65, 36.75], [-6.64, 3.65, 36.39], [-10.65, 0.92, 36.17], [-5.6, 0.92, 35.81], [-6.82, 5.17, 35.55], [-6.27, 2.42, 35.24], [-4.01, 0.61, 35.16], [-9.25, 3.9, 35.06], [-9.34, 1.16, 35.03], [-8.32, 5.29, 34.65], [-9.39, 2.55, 34.03], [-6.36, 2.56, 33.52], [-11.84, 0.96, 33.48], [-10.97, 2.46, 33.25], [-5.48, 1.18, 32.96], [-8.02, 5.29, 32.94], [-8.02, 2.56, 32.94], [-5.48, 3.91, 32.91], [-10.97, 5.19, 32.62], [-11.84, 3.69, 32.4], [-6.36, 5.29, 32.36], [-9.4, 5.32, 31.84], [-8.3, 2.59, 31.22], [-9.34, 3.91, 30.85], [-9.26, 1.21, 30.79], [-12.06, 3.34, 30.75], [-6.34, 5.19, 30.59], [-6.81, 2.48, 30.34], [-5.6, 3.7, 30.05], [-10.68, 3.72, 29.78], [-6.66, 1.0, 29.42], [-9.7, 1.07, 29.1], [-10.87, 5.24, 28.97], [-10.49, 2.55, 28.55], [-8.12, 1.03, 28.38], [-5.16, 3.91, 28.39], [-5.29, 1.17, 28.36], [-4.28, 5.31, 27.96], [-5.27, 2.58, 27.31], [-10.86, 2.93, 26.89], [-7.89, 1.69, 26.76], [-6.61, 2.67, 26.34], [-9.45, 2.35, 26.13], [-11.82, 4.54, 26.47], [0.08, 0.22, 46.23], [-13.47, 4.14, 46.42], [-2.74, 5.19, 46.1], [-3.96, 4.23, 45.73], [-14.57, 5.1, 45.72], [-1.29, 5.38, 45.35], [-0.34, 2.57, 44.19], [-1.2, 3.98, 44.14], [-1.3, 1.22, 44.12], [-3.99, 3.42, 44.16], [-14.27, 5.14, 43.98], [-14.81, 2.42, 43.68], [-13.58, 3.66, 43.45], [-2.62, 3.68, 43.12], [-14.66, 0.87, 42.83], [-1.64, 0.91, 42.46], [-2.83, 5.16, 42.22], [-2.29, 2.44, 41.93], [-0.02, 0.63, 41.85], [-13.24, 3.87, 41.77], [-13.37, 1.13, 41.7], [-12.34, 5.27, 41.32], [-13.41, 2.55, 40.71], [-2.35, 2.56, 40.2], [0.21, 0.96, 40.16], [-14.99, 2.46, 39.94], [-1.46, 1.18, 39.64], [-12.03, 5.29, 39.62], [-12.03, 2.56, 39.62], [-1.46, 3.91, 39.6], [-14.99, 5.19, 39.31], [0.21, 3.69, 39.08], [-2.35, 5.29, 39.04], [-13.41, 5.28, 38.53], [-12.34, 2.56, 37.91], [-13.36, 3.88, 37.52], [-13.27, 1.17, 37.49], [0.0, 3.34, 37.4], [-2.25, 5.15, 37.31], [-2.81, 2.44, 37.0], [-1.59, 3.65, 36.75], [-14.67, 3.65, 36.39], [-2.62, 0.92, 36.17], [-13.63, 0.92, 35.81], [-14.85, 5.17, 35.55], [-14.3, 2.42, 35.24], [-12.04, 0.61, 35.16], [-1.22, 3.9, 35.06], [-1.31, 1.16, 35.03], [-0.29, 5.29, 34.65], [-1.36, 2.55, 34.03], [-14.39, 2.56, 33.52], [-3.81, 0.96, 33.48], [-2.94, 2.46, 33.25], [-13.51, 1.18, 32.96], [0.01, 5.29, 32.94], [0.01, 2.56, 32.94], [-13.51, 3.91, 32.91], [-2.94, 5.19, 32.62], [-3.81, 3.69, 32.4], [-14.39, 5.29, 32.36], [-1.37, 5.25, 31.85], [-0.31, 2.52, 31.23], [-1.32, 3.85, 30.85], [-1.2, 1.12, 30.78], [-4.01, 3.36, 30.71], [-14.37, 5.05, 30.65], [-14.88, 2.32, 30.34], [-13.67, 3.54, 30.13], [-2.62, 3.65, 29.7], [-14.74, 0.79, 29.49], [-1.57, 0.9, 29.1], [-2.79, 5.18, 28.88], [-2.1, 2.45, 28.55], [-0.0, 0.51, 28.41], [-13.3, 3.71, 28.45], [-13.4, 0.95, 28.39], [-12.35, 5.11, 28.05], [-13.48, 2.36, 27.43], [-2.14, 2.58, 26.82], [-15.78, 0.8, 26.72], [-14.88, 2.28, 26.47], [-1.31, 1.21, 26.13], [-3.8, 2.55, 26.37]], "largest_force_eV_per_A": 0.026}, "notes_on_the_results": {"warnings": ["Alone, the slab of Si₃N₄ has states deep in its gap, as a face that isn't fully reconstructed does. Its bare levels, the dipole and the work may therefore be far from a real surface's, and so may the line-up where the crystals hardly bond.", "The joined cell has rearranged, moving an atom of O in TiO₂ by 2.6 Å and an atom of N in Si₃N₄ by 2.0 Å, and another search could end elsewhere.", "The crystals have begun to react or mix, and the values include that. These atoms have lost at least half of their shortest bonds to their own crystal, and are bonded to the other: 5 O of TiO₂ (from Ti to Si).", "Alone, the slab of Si₃N₄ has rearranged, moving an atom of N by 1.4 Å. Its bare levels are that slab's, and the work is measured against it."]}, "run_times": ["structure search with the learned potential PET-MAD and D3 (312 atoms): 1,485 s on 16 vCPUs (AMD EPYC).", "r²SCAN+rVV10 potentials and edges of a bulk crystal in our DFT code, 2 runs (6 to 28 atoms): 7 to 8 s each on 16 vCPUs (AMD EPYC, Intel Xeon).", "HSE06 band edges of a bulk crystal in our DFT code, 2 runs (6 to 28 atoms): 8 to 12 s each on 16 vCPUs (AMD EPYC).", "r²SCAN+rVV10 relaxation of a slab in our DFT code, 5 runs (144 to 312 atoms): 168 to 2,990 s each on 16 vCPUs (Intel Xeon).", "r²SCAN+rVV10 single point of a slab in our DFT code, 5 runs (144 to 312 atoms): 79 to 390 s each on 16 vCPUs (Intel Xeon)."]}